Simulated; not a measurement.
{"material": "I-42d CdGeAs₂(100) on P-42m AgIn₅Se₈(001)", "family": "junctions of semiconductors and insulators", "design": {"substrate": "AgIn5Se8", "film": "CdGeAs2", "fit": 1}, "method": "One abrupt interface between two stoichiometric slabs in vacuum, at 0 K, with the film strained to the substrate. Indices are on the axes of each space group's standard setting. Each crystal was relaxed beforehand in r²SCAN+rVV10 in VASP. The learned potential PET-MAD ranked its faces and endings, and with D3 chose the arrangement, and but for magnetic metals and some other magnets set the film's thinning and inner displacements and each slab's far face, which DFT holds as they are. r²SCAN+rVV10 in our DFT code (PAW, 480 eV, dipole correction) relaxed up to 6 Å on each side of the interface, and the same atoms of each slab alone, for up to three pairs of endings. The values are those of the pair with the highest work of separation less the cost of its two cuts, which is the potential's less what the bare slabs gain in DFT. Band edges are those of the unstrained bulk crystals in HSE06, plus any spin–orbit shift from r²SCAN in VASP, lined up by the atoms' potentials in each slab's middle, and followed to the interface along any field there.", "check_against_measurements": {"summary": "The valence offsets were compared with published measurements on 103 pairs, whatever face was measured, and the conduction offsets on 40, many of them derived from measured gaps. They were 0.91 and 0.93 eV off (root mean square). Half of the valence offsets were within 0.38 eV, but 19 missed by over 1 eV, and the worst by 3.9 eV. Sorted afterwards, those with a face that is said to be made neutral by a partly filled plane, or with a warning of a field, did no better than predicting no change, and those with a gap of over 6 eV were about 1.2 eV off. The work and the dipole are unchecked. About a fifth of the library was added after this comparison: most of its magnets, ordered alloys and semimetals, every crystal of over 24 atoms, and those with Pr, Nd or a noble gas.", "properties": {"valence offset": {"bar": "missed, with a mean error in a change of 0.92 eV, against a bar of 0.35 and 1.76 for predicting no change", "least_change_taken_as_resolved": "0.95 eV"}, "conduction offset": {"bar": "missed, with a mean error in a change of 0.70 eV, against a bar of 0.35 and 1.42 for predicting no change", "least_change_taken_as_resolved": "0.95 eV"}}}, "warnings": ["Nothing tests how far the two crystals would react in time, or whether this interface could be grown. Other faces, endings or oxygen contents can give very different values."], "caution": "Some of these results are doubtful; see the notes after them.", "substrate": {"formula": "AgIn5Se8", "space_group": "P-42m", "lattice_lengths_A": [5.809, 5.809, 11.733], "face": "(001)", "cells_in_the_ending": 2, "outer_planes_before_relaxing": "Ag, Se₄ at 1.4 Å, In₄ at 2.9 Å", "on_the_relaxed_bare_face": "each element's outermost atom lies at a depth of 0.0 Å for Ag, 0.1 Å for Se and 1.7 Å for In", "hse06_gap_eV": 1.18, "r2scan_rvv10_gap_without_spin_orbit_coupling_eV": 0.64, "spin_orbit_coupling_included": true, "bare_ionisation_energy_eV": 6.03, "bare_electron_affinity_eV": 4.85}, "film": {"formula": "CdGeAs2", "space_group": "I-42d", "lattice_lengths_A": [5.96, 5.96, 11.266], "face": "(100)", "cells_in_the_ending": 1, "outer_planes_before_relaxing": "CdGe, As₃ at 1.4 Å, As at 1.7 Å, Cd₂Ge₂ at 3.0 Å (the cut goes through a plane of Cd₂Ge₂, and leaves it partly filled, with CdGe)", "on_the_relaxed_bare_face": "each element's outermost atom lies at a depth of 0.0 Å for Ge, 1.2 Å for Cd and 1.5 Å for As", "note": "The lattice lengths are the unstrained crystal's, and the bare levels the strained film's.", "hse06_gap_eV": 0.45, "r2scan_rvv10_gap_without_spin_orbit_coupling_eV": 0.15, "spin_orbit_coupling_included": true, "bare_ionisation_energy_eV": 4.56, "bare_electron_affinity_eV": 4.1}, "fit": "1 cell of CdGeAs₂(100) on 2 of AgIn₅Se₈(001), with [010] along [010], in 67.5 Å² and 120 atoms; the film is strained by +3.1% and −2.5% in the plane and −0.1% along its normal", "values": {"valence_offset_eV": 1.6, "conduction_offset_eV": 0.88, "work_of_separation_J_per_m2": 0.63, "shortest_distance_across_A": 2.51, "interface_dipole_eV": 0.13, "alignment": "a broken gap (type III), with the lower conduction edge in AgIn₅Se₈ and the higher valence edge in CdGeAs₂"}, "standard_errors": {"valence_offset_eV": 0.2, "conduction_offset_eV": 0.2, "interface_dipole_eV": 0.2}, "definitions": {"valence_offset_eV": "The film's valence edge less the substrate's.", "conduction_offset_eV": "The film's conduction edge less the substrate's.", "work_of_separation_J_per_m2": "The energy to part the interface into two relaxed slabs, with the film still strained.", "shortest_distance_across_A": "The shortest distance between an atom of the substrate and one of the film.", "interface_dipole_eV": "How far joining raises the film's levels against the substrate's, from where a common vacuum level puts them.", "standard_errors": "Rough allowances for tied endings, a field in a slab, charge in r²SCAN's bands or a semimetal's gap on the k-mesh. They aren't statistical, and leave out the method's own error."}, "search": ["the learned potential PET-MAD, with D3's dispersion, relaxed 32 placings of 2 pairs of endings, and has a work of separation of 0.74 J/m² for this one", "AgIn₅Se₈(001) is made neutral by a partly filled outer plane, and ends, before relaxing and in 2 cells of its face, in Ag, Se₄ at 1.4 Å, In₄ at 2.9 Å", "CdGeAs₂ ends, before relaxing and in one cell of its face, in CdGe, As₃ at 1.4 Å, As at 1.7 Å, Cd₂Ge₂ at 3.0 Å (the cut goes through a plane of Cd₂Ge₂, and leaves it partly filled, with CdGe)"], "other_endings": ["in the same DFT with CdGeAs₂ ending in As₂, Cd₂Ge₂ at 1.5 Å, As₃ at 2.9 Å (the cut goes through a plane of As₄, and leaves it partly filled, with As₂), which ranks 0.24 J/m² behind: valence offset +1.03 eV, conduction offset +0.30 eV, dipole −0.05 eV and work of separation 0.35 J/m², with a bare ionisation energy of 4.95 eV for CdGeAs₂ and As–Ag nearest across (its joined cell's furthest atom, of As, moved 1.17 Å; less sure, for charge in r²SCAN's own bands)"], "bonding": "shortest distance across 2.51 Å (As–Ag, the film's atom first); contacts within 1.17 times their covalent radii and 0.7 Å of both atoms' shortest: As–Ag 3.0 per nm² at 2.51 Å, Ge–Se 1.5 per nm² at 2.64 Å, Cd–Se 3.0 per nm² at 2.84–2.88 Å", "structure": {"cell_A": [[0.0, 5.809, 0.0], [-11.618, 0.0, 0.0], [0.0, 0.0, 60.48]], "symbols": "Ag Se Se Se Se In In In In Se Se Se Se In In Se Se Se Se In In In In Se Se Se Se Ag Ag Se Se Se Se In In In In Se Se Se Se In In Se Se Se Se In In In In Se Se Se Se Ag Cd Ge As As As As Cd Cd Ge Ge As As As As Cd Cd Ge Ge As As As As Cd Cd Ge Ge As As As As Cd Cd Ge Ge As As As As Cd Cd Ge Ge As As As As Cd Cd Ge Ge As As As As Cd Cd Ge Ge As As As As Cd Ge", "substrate_atoms": 56, "positions_from_the_learned_potential_A": [[-0.0, 0.0, 7.7], [-1.73, 1.73, 7.9], [-4.37, 4.37, 7.84], [-7.25, 1.46, 7.84], [-9.89, 4.08, 7.9], [-11.62, 2.91, 9.44], [-3.01, 5.8, 9.39], [-5.81, 2.91, 9.34], [-8.6, 0.02, 9.4], [-1.34, 4.53, 11.07], [-4.52, 1.35, 11.09], [-7.1, 4.46, 11.1], [-10.28, 1.29, 11.07], [-2.9, 2.9, 12.41], [-8.71, 2.9, 12.41], [-1.31, 1.31, 13.71], [-4.5, 4.5, 13.71], [-7.11, 1.31, 13.71], [-10.31, 4.5, 13.71], [-2.9, 0.0, 15.39], [0.0, 2.9, 15.39], [-8.71, 0.0, 15.39], [-5.81, 2.9, 15.39], [-1.6, 4.21, 16.91], [-4.21, 1.6, 16.91], [-7.41, 4.21, 16.91], [-10.02, 1.6, 16.91], [0.0, 0.0, 18.27], [-5.81, 0.0, 18.27], [-1.6, 1.6, 19.64], [-4.21, 4.21, 19.64], [-7.41, 1.6, 19.64], [-10.02, 4.21, 19.64], [0.0, 2.9, 21.15], [-2.9, 0.0, 21.15], [-5.81, 2.9, 21.15], [-8.71, 0.0, 21.15], [-1.31, 4.5, 22.83], [-4.5, 1.31, 22.83], [-7.11, 4.5, 22.83], [-10.31, 1.31, 22.83], [-2.9, 2.9, 24.14], [-8.71, 2.9, 24.14], [-1.27, 1.36, 25.51], [-4.51, 4.51, 25.48], [-7.17, 1.3, 25.56], [-10.26, 4.47, 25.57], [-2.85, 5.74, 27.1], [-0.02, 2.93, 27.23], [-8.74, 0.02, 27.25], [-5.82, 2.91, 27.14], [-1.26, 4.58, 28.73], [-4.12, 1.64, 28.55], [-7.41, 4.19, 28.76], [-10.27, 1.39, 28.85], [-5.7, 0.09, 29.91], [-0.06, 0.0, 52.78], [-5.78, 5.51, 52.4], [-7.49, 4.14, 52.69], [-4.12, 1.31, 52.42], [-10.08, 1.9, 52.5], [-1.75, 4.02, 52.16], [-5.84, 2.84, 50.89], [-8.85, 0.07, 50.96], [-0.0, 2.81, 50.86], [-2.85, 5.75, 50.78], [-1.45, 1.42, 49.46], [-10.18, 4.18, 49.38], [-4.4, 4.47, 49.36], [-7.3, 1.4, 49.23], [-0.04, 5.76, 47.9], [-2.91, 2.88, 47.89], [-5.82, 5.78, 47.88], [-8.75, 2.87, 47.88], [-7.28, 4.32, 46.57], [-4.36, 1.27, 46.4], [-10.21, 1.56, 46.4], [-1.48, 4.32, 46.22], [-5.85, 2.86, 44.92], [-8.72, 5.79, 44.92], [-0.02, 2.87, 44.91], [-2.94, 5.77, 44.9], [-1.48, 1.42, 43.59], [-10.17, 4.17, 43.43], [-4.4, 4.47, 43.43], [-7.29, 1.42, 43.25], [-0.04, 5.76, 41.94], [-2.91, 2.88, 41.94], [-5.82, 5.78, 41.93], [-8.75, 2.87, 41.93], [-7.28, 4.32, 40.62], [-4.36, 1.27, 40.45], [-10.21, 1.56, 40.45], [-1.48, 4.32, 40.27], [-5.85, 2.86, 38.97], [-8.72, 5.79, 38.97], [-0.02, 2.87, 38.95], [-2.94, 5.77, 38.95], [-1.48, 1.42, 37.64], [-10.17, 4.17, 37.48], [-4.4, 4.47, 37.47], [-7.29, 1.42, 37.29], [-0.04, 5.76, 35.99], [-2.91, 2.88, 35.99], [-5.82, 5.78, 35.98], [-8.75, 2.87, 35.97], [-7.33, 4.35, 34.64], [-4.36, 1.27, 34.51], [-10.21, 1.57, 34.53], [-1.47, 4.3, 34.4], [-5.81, 2.91, 33.02], [-8.88, 5.73, 32.95], [-0.05, 2.86, 33.04], [-2.89, 5.75, 33.04], [-1.17, 1.12, 31.71], [-10.55, 4.33, 31.39], [-4.36, 4.53, 31.59], [-7.26, 1.37, 31.45], [-2.63, 2.96, 30.6], [-8.92, 2.74, 30.59]], "relaxed_positions_A": [[-0.0, 0.0, 7.7], [-1.73, 1.73, 7.9], [-4.37, 4.37, 7.84], [-7.25, 1.46, 7.84], [-9.89, 4.08, 7.9], [-11.62, 2.91, 9.44], [-3.01, 5.8, 9.39], [-5.81, 2.91, 9.34], [-8.6, 0.02, 9.4], [-1.34, 4.53, 11.07], [-4.52, 1.35, 11.09], [-7.1, 4.46, 11.1], [-10.28, 1.29, 11.07], [-2.9, 2.9, 12.41], [-8.71, 2.9, 12.41], [-1.31, 1.31, 13.71], [-4.5, 4.5, 13.71], [-7.11, 1.31, 13.71], [-10.31, 4.5, 13.71], [-2.9, 0.0, 15.39], [0.0, 2.9, 15.39], [-8.71, 0.0, 15.39], [-5.81, 2.9, 15.39], [-1.6, 4.21, 16.91], [-4.21, 1.6, 16.91], [-7.41, 4.21, 16.91], [-10.02, 1.6, 16.91], [0.0, 0.0, 18.27], [-5.81, 0.0, 18.27], [-1.6, 1.6, 19.64], [-4.21, 4.21, 19.64], [-7.41, 1.6, 19.64], [-10.02, 4.21, 19.64], [0.0, 2.9, 21.15], [-2.9, 0.0, 21.15], [-5.81, 2.9, 21.15], [-8.71, 0.0, 21.15], [-1.31, 4.5, 22.83], [-4.5, 1.31, 22.83], [-7.11, 4.5, 22.83], [-10.31, 1.31, 22.83], [-2.9, 2.9, 24.14], [-8.71, 2.9, 24.14], [-1.28, 1.36, 25.47], [-4.51, 4.52, 25.44], [-7.16, 1.29, 25.51], [-10.29, 4.47, 25.51], [-2.85, 5.75, 27.1], [-0.01, 2.93, 27.21], [-8.76, 0.02, 27.21], [-5.84, 2.92, 27.11], [-1.26, 4.56, 28.7], [-4.19, 1.6, 28.55], [-7.4, 4.23, 28.72], [-10.27, 1.38, 28.8], [-5.71, 0.05, 30.01], [-0.06, -0.0, 52.78], [-5.78, 5.51, 52.4], [-7.49, 4.14, 52.69], [-4.12, 1.31, 52.42], [-10.08, 1.89, 52.5], [-1.74, 4.02, 52.16], [-5.84, 2.84, 50.89], [-8.85, 0.07, 50.96], [-0.0, 2.81, 50.86], [-2.85, 5.75, 50.78], [-1.45, 1.41, 49.47], [-10.18, 4.18, 49.38], [-4.4, 4.47, 49.36], [-7.3, 1.4, 49.23], [-0.04, 5.76, 47.9], [-2.91, 2.88, 47.9], [-5.82, 5.78, 47.88], [-8.75, 2.86, 47.88], [-7.28, 4.32, 46.57], [-4.36, 1.27, 46.4], [-10.21, 1.56, 46.4], [-1.48, 4.32, 46.22], [-5.85, 2.85, 44.92], [-8.72, 5.79, 44.92], [-0.01, 2.87, 44.91], [-2.94, 5.77, 44.9], [-1.47, 1.41, 43.59], [-10.17, 4.17, 43.43], [-4.4, 4.46, 43.43], [-7.29, 1.42, 43.25], [-0.04, 5.76, 41.94], [-2.91, 2.88, 41.94], [-5.82, 5.78, 41.93], [-8.75, 2.86, 41.93], [-7.28, 4.32, 40.62], [-4.36, 1.27, 40.45], [-10.21, 1.56, 40.45], [-1.48, 4.32, 40.27], [-5.85, 2.85, 38.97], [-8.72, 5.79, 38.97], [-0.01, 2.87, 38.95], [-2.94, 5.77, 38.95], [-1.47, 1.41, 37.64], [-10.17, 4.17, 37.48], [-4.4, 4.46, 37.48], [-7.29, 1.42, 37.29], [-0.04, 5.76, 35.99], [-2.91, 2.88, 35.99], [-5.82, 5.78, 35.98], [-8.75, 2.86, 35.97], [-7.32, 4.34, 34.64], [-4.35, 1.25, 34.5], [-10.2, 1.58, 34.52], [-1.46, 4.29, 34.38], [-5.79, 2.9, 33.05], [-8.89, 5.72, 32.96], [-0.04, 2.85, 33.03], [-2.87, 5.73, 33.03], [-1.14, 1.09, 31.7], [-10.57, 4.34, 31.35], [-4.31, 4.48, 31.57], [-7.28, 1.41, 31.43], [-2.59, 2.89, 30.57], [-8.92, 2.77, 30.6]], "largest_force_eV_per_A": 0.015}, "notes_on_the_results": {"known_limit": "Our DFT code often warns that a k-mesh, which is shifted off Γ, lacks the crystal's symmetry. For 107 bulk crystals with that warning, the HSE06 gaps were within 0.1 eV of VASP's. Its effect on the slabs is untested. ", "warnings": ["AgIn₅Se₈'s bare levels, and so the dipole, are those of its partly filled plane, and may be far from a real surface's. So may the line-up, where the crystals hardly bond.", "CdGeAs₂'s bare levels, and so the dipole, are those of its partly filled plane, and may be far from a real surface's. So may the line-up, where the crystals hardly bond.", "In r²SCAN's narrower gaps the two crystals' bands overlap, so charge that passes between them may make the offsets too small.", "Alone, the slab of CdGeAs₂ has rearranged, moving an atom of Ge by 1.3 Å. Its bare levels are that slab's, and the work is measured against it."]}, "run_times": ["structure search with the learned potential PET-MAD and D3 (120 atoms): 300 s on 16 vCPUs (AMD EPYC).", "r²SCAN+rVV10 potentials and edges of a bulk crystal in our DFT code, 2 runs (8 to 14 atoms): 7 to 8 s each on 16 vCPUs (AMD EPYC).", "HSE06 band edges of a bulk crystal in our DFT code, 2 runs (8 to 14 atoms): 17 to 21 s each on 16 vCPUs (AMD EPYC).", "r²SCAN+rVV10 relaxation of a slab in our DFT code, 5 runs (56 to 120 atoms): 68 to 925 s each on 16 vCPUs (AMD EPYC).", "r²SCAN+rVV10 single point of a slab in our DFT code, 5 runs (56 to 120 atoms): 32 to 243 s each on 16 vCPUs (AMD EPYC, Intel Xeon)."]}